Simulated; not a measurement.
{"series": "OH replaced by X (2.4 per nm²), on a rearranged form of amorphous Ta₂O₅ with OH", "what_changes": "the halogen X", "about": "These values are gathered from the members' own records, and the series may have further members that aren't given here. A pair of members is compared in the methods that have both. The methods disagree on it if two put it in opposite orders, each by more than any stated margin, and it's otherwise too close to tell if one is within that margin. Signs are counted likewise. A percentage is null where the mean size is within the margin. Agreement between methods doesn't show that they're right.", "quantities": [{"quantity": "the mean energy of OH(surface) + HX(g) → X(surface) + H₂O(g), in eV", "methods_and_checks": ["r²SCAN+rVV10, on the lowest structures that a search on learned potentials and DFT's relaxations found. A mean or a change counts from the starting surface. RPBE, rev-vdW-DF2 and HSE06 are single points on the r²SCAN+rVV10 structures and lattice, and of those only rev-vdW-DF2 has dispersion. The cell keeps the untreated lattice, so a modified layer can be strained. Energies have no zero-point, thermal or spin–orbit terms, and none is a barrier. These values haven't been checked against measurements. The starting surface is a rearranged form, which a search with nothing added found below the surface as it was first made."], "members": [{"member": "F", "note": "The added atoms lie on the surface, and break none of its back bonds.", "r²SCAN+rVV10": -0.46, "RPBE": -0.54, "rev-vdW-DF2": -0.43, "HSE06": -0.48}, {"member": "Cl", "note": "The added atoms lie on the surface, and break none of its back bonds.", "r²SCAN+rVV10": -0.17, "RPBE": -0.18, "rev-vdW-DF2": -0.17, "HSE06": -0.18}, {"member": "Br", "note": "The added atoms lie on the surface, and break none of its back bonds.", "r²SCAN+rVV10": -0.17, "RPBE": -0.14, "rev-vdW-DF2": -0.15, "HSE06": -0.15}], "agreement": {"margin": 0.03, "all methods": {"on_each_member's_sign": {"agree": 3, "disagree": 0}, "on_each_pair's_order": {"agree": 2, "disagree": 0, "too_close_to_tell": 1}}, "RPBE against r²SCAN+rVV10": {"on_each_member's_sign": {"agree": 3, "disagree": 0}, "on_each_pair's_order": {"agree": 2, "disagree": 0, "too_close_to_tell": 1}, "mean_difference": -0.02, "mean_absolute_difference_as_percent_of_the_mean_size": 15.0, "mean_absolute_difference_in_changes_between_members_as_percent_of_their_mean_size": 37.9}, "rev-vdW-DF2 against r²SCAN+rVV10": {"on_each_member's_sign": {"agree": 3, "disagree": 0}, "on_each_pair's_order": {"agree": 2, "disagree": 0, "too_close_to_tell": 1}, "mean_difference": 0.0167, "mean_absolute_difference_as_percent_of_the_mean_size": 6.3, "mean_absolute_difference_in_changes_between_members_as_percent_of_their_mean_size": 10.3}, "HSE06 against r²SCAN+rVV10": {"on_each_member's_sign": {"agree": 3, "disagree": 0}, "on_each_pair's_order": {"agree": 2, "disagree": 0, "too_close_to_tell": 1}, "mean_difference": -0.00333, "mean_absolute_difference_as_percent_of_the_mean_size": 6.2, "mean_absolute_difference_in_changes_between_members_as_percent_of_their_mean_size": 13.8}}}, {"quantity": "the rise of the vacuum level over the slab's inside, in eV", "methods_and_checks": ["r²SCAN+rVV10, on the lowest structures that a search on learned potentials and DFT's relaxations found. A mean or a change counts from the starting surface. RPBE, rev-vdW-DF2 and HSE06 are single points on the r²SCAN+rVV10 structures and lattice, and of those only rev-vdW-DF2 has dispersion. The cell keeps the untreated lattice, so a modified layer can be strained. Energies have no zero-point, thermal or spin–orbit terms, and none is a barrier. These values haven't been checked against measurements. The starting surface is a rearranged form, which a search with nothing added found below the surface as it was first made."], "members": [{"member": "F", "r²SCAN+rVV10": 0.72, "RPBE": 0.7, "rev-vdW-DF2": 0.71, "HSE06": 0.73}, {"member": "Cl", "r²SCAN+rVV10": 0.95, "RPBE": 0.95, "rev-vdW-DF2": 0.91, "HSE06": 0.94}, {"member": "Br", "r²SCAN+rVV10": 0.97, "RPBE": 0.95, "rev-vdW-DF2": 0.9, "HSE06": 0.96}], "agreement": {"margin": 0.03, "all methods": {"on_each_member's_sign": {"agree": 3, "disagree": 0}, "on_each_pair's_order": {"agree": 2, "disagree": 0, "too_close_to_tell": 1}}, "RPBE against r²SCAN+rVV10": {"on_each_member's_sign": {"agree": 3, "disagree": 0}, "on_each_pair's_order": {"agree": 2, "disagree": 0, "too_close_to_tell": 1}, "mean_difference": -0.0133, "mean_absolute_difference_as_percent_of_the_mean_size": 1.5, "mean_absolute_difference_in_changes_between_members_as_percent_of_their_mean_size": 8.0}, "rev-vdW-DF2 against r²SCAN+rVV10": {"on_each_member's_sign": {"agree": 3, "disagree": 0}, "on_each_pair's_order": {"agree": 2, "disagree": 0, "too_close_to_tell": 1}, "mean_difference": -0.04, "mean_absolute_difference_as_percent_of_the_mean_size": 4.5, "mean_absolute_difference_in_changes_between_members_as_percent_of_their_mean_size": 24.0}, "HSE06 against r²SCAN+rVV10": {"on_each_member's_sign": {"agree": 3, "disagree": 0}, "on_each_pair's_order": {"agree": 2, "disagree": 0, "too_close_to_tell": 1}, "mean_difference": -0.00333, "mean_absolute_difference_as_percent_of_the_mean_size": 1.1, "mean_absolute_difference_in_changes_between_members_as_percent_of_their_mean_size": 8.0}}}]}